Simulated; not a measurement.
{"series": "Thermal ALD on NiAl(100) with AlH(CH3)2", "what_changes": "the metal's precursor", "about": "These values are gathered from the members' own records, and the series may have further members that aren't given here. A pair of members is compared in the methods that have both. The methods disagree on it if two put it in opposite orders, each by more than any stated margin, and it's otherwise too close to tell if one is within that margin. Signs are counted likewise. A percentage is null where the mean size is within the margin. Agreement between methods doesn't show that they're right.", "quantities": [{"quantity": "the lowest temperature at which the film grows, limited or not, in K", "methods_and_checks": ["Our own mean-field simulations of thermal ALD on one face of the film, every 25 °C from 50 to 650 °C, with rate constants from plane-wave DFT: rev-vdW-DF2's structures and vibrations, and each functional's single points. Doses are 10 Pa of the precursor for 2 s and 100 Pa of each co-reactant for 10 s. optB88-vdW is close kin to rev-vdW-DF2, and RPBE has no dispersion, which can give a molecule a false barrier to landing. The model has only the film's own surface and buries free carbon only where a quantity says so, so it can miss the decomposition that ends a real window. It assumes that by-products never return, so that an uphill cycle can run, that a dose of Si or B limits itself, and that just one layer of a compound film can react in a cycle, and mixes freely. It also assumes that H and a co-reactant's own species don't crowd the precursor's, though in DFT's layers they do. Many windows rest on that, so a note gives rev-vdW-DF2's value with shared crowding where it differs. Each cycle has its own list of steps, whose choice can change a carbon-bearing precursor's growth hundreds of times, and decide whether there is any. A full layer can jam, since a step's products need their whole size in it, which can give a false lack of growth. Growth can be very sensitive to those sizes: making one residue 7% smaller cut one cycle's a hundredfold, and giving fragments that differ only in H their own sizes, in place of one, moved some onsets by over 200 K, in several functionals alike. Growth counts as the film's where it's near its composition, the precursor doesn't go on depositing with its residues, and no one foreign solid stays favoured, with over one atom a nm² of its foreign elements on the face, through all the doses (in unlimited growth, the precursor's) of the last cycle, or of most of the last ones where they swing. One usually is after some dose, so a real film may be impure. Growth doesn't count as self-limited where a longer dose of the precursor, or of a co-reactant with Al or Zn, was found to raise the deposit steeply, to several layers. All four functionals put every checked deposition from a halide, a carbonyl or RuO4 too far uphill, by about half of its enthalpy's mean size, so a lack of growth, or etching, may be false even where they agree. This model missed our pass mark against published processes (70% of each outcome right, and temperatures within 50 K, better than guessing their median and 75% in order). So did an earlier version, whose cases guided its changes. It ran at its own doses, on flat faces, and is fitted to no case, but wasn't built blind to any. Growth counted, self-limited or not, at any temperature that the paper tried, unless one foreign solid stayed favoured. The figures are rev-vdW-DF2's. Its new cases are too few for a pass. Of 6 processes that grew the metal, it grew it in 3, but all of those are just old cases with one more dose. In 6 that grew an oxide or a nitride, it grew no metal, but nothing else either. For 7 precursors, its temperatures of decomposition were a mean 219 K from the published ones (42% of the absolute temperature; +162 K with its sign), or 120 K (23%; +40 K) if their carbon can become graphite, against 85 K for guessing their median. Many of the published ones are only upper bounds, and one is disputed. On the old cases, which are no test of the changes, it grew the metal in 19 of the 24 that did (RPBE in 4, and rev-vdW-DF2 in 2 if every adsorbate crowds every other), and wrongly in 3 of the 11 that didn't. It was off by 78 K (16%; +58 K) in 18 lowest reported temperatures of growth, against 47 K for guessing, and by 267 K (50%; +255 K) in 8 of decomposition, or 126 K (24%; +37 K) with graphite, against 86 K. Temperatures outside 50 to 650 °C count as those ends, and without graphite 9 of the 15 precursors didn't decompose below 650 °C. Most of the processes that grew the metal burn the ligands of Ru, Rh or Ir, and none confirms the model's growth from a chloride, or of a silicide or an aluminide. The model also missed our pass mark on published processes for Co, Cu, Ni, Pt, W and four nitrides, with no silicide or aluminide among them. They were listed beforehand, but the model was then changed after runs on closely related cycles, and a few weren't calculated. In rev-vdW-DF2 it grew the metal in 13 of 15 that did (7 if every adsorbate crowds every other, and 4 in RPBE), though two of those were only a Cu precursor's own decomposition. The count stayed at 13 until more of nitrogen's steps were added, which made it 14, but that came after these results had been seen, so the gain is no test. It grew the metal in just 2 of 12 more that had been set aside as poorer tests. It grew a conducting nitride in 2 of 10 that did, and only from 450 °C. Of 28 that gave an oxide, another nitride or nothing, it wrongly grew the conductor in 11 (4 with that crowding), and nothing in 14. With O₂ or O₃ as the only co-reactant, all 12 processes of Co, Cu, Ni and W really gave oxides, but it gave the metal in 7. It was off by a mean 122 K (23% of the absolute temperature; +89 K with its sign) in 11 lowest reported temperatures of growth, most of all on the nitrides, against 79 K for guessing their median. In 11 temperatures of decomposition, many only bounds and none on Cu or Ni, it was off by 264 K (51%; +264 K), or 135 K (26%; +84 K) with graphite, against 66 K. Those figures count as 650 °C the 2 that didn't grow below that, and the 7 that didn't decompose (1 with graphite)."], "members": [{"member": "Ni(CH2CHCH2)2", "note": "None up to 923 K in rev-vdW-DF2, optB88-vdW and RPBE. Any metal from the precursor by itself grows at this compound face's rates, though it would soon cover the face, so such growth may be false. The precursor's carbon has no sink in the model's main runs, so any that stays shuts the face, and limits the growth by assumption. A lack of deposition by the precursor alone, or a window's upper end, is therefore no sign that it's stable. In the other limit, if its carbon can also become graphite with no barrier, which may be too easy, the precursor alone first goes on depositing at 575 °C in rev-vdW-DF2. Only bare C atoms and chains become graphite, so any other fragments can jam the face, and delay that by over 100 K. Near or below the simulated amounts of C*, DFT's layers rebuild the face or react, so their saturation is unsure, and a real face may go on reacting.", "r²SCAN+rVV10": 348.0}, {"member": "Ni(CH2CHCH2)Cp", "note": "None up to 923 K in rev-vdW-DF2, r²SCAN+rVV10, optB88-vdW and RPBE. Any metal from the precursor by itself grows at this compound face's rates, though it would soon cover the face, so such growth may be false. As the precursor lands, a ligand already lets go of much of its hold on the metal, so its binding includes that, and its first barriers aren't those of the whole molecule. Whether a search finds such a form is partly chance, and can make similar precursors' binding differ by over 2 eV. The precursor's carbon has no sink in the model's main runs, so any that stays shuts the face, and limits the growth by assumption. A lack of deposition by the precursor alone, or a window's upper end, is therefore no sign that it's stable. In the other limit, if its carbon can also become graphite with no barrier, which may be too easy, the precursor alone first goes on depositing at 450 °C in rev-vdW-DF2. Only bare C atoms and chains become graphite, so any other fragments can jam the face, and delay that by over 100 K. In rev-vdW-DF2 at 275 to 325 °C a dose converts or removes nearly all of the main solid in the one layer within reach, so with a deeper reach it might go on. Near or below the simulated amounts of C*, DFT's layers rebuild the face or react, so their saturation is unsure, and a real face may go on reacting."}, {"member": "Ni(CO)4", "note": "None up to 923 K in rev-vdW-DF2, r²SCAN+rVV10, optB88-vdW and RPBE. The cycles already deposit from 398 K in RPBE (solid C), and only the favouring of that solid keeps this from counting. How much of it would form wasn't calculated. Any metal from the precursor by itself grows at this compound face's rates, though it would soon cover the face, so such growth may be false. The precursor's carbon has no sink in the model's main runs, so any that stays shuts the face, and limits the growth by assumption. A lack of deposition by the precursor alone, or a window's upper end, is therefore no sign that it's stable. In the other limit, if its carbon can also become graphite with no barrier, which may be too easy, the precursor alone first goes on depositing at 125 °C in rev-vdW-DF2. Only bare C atoms and chains become graphite, so any other fragments can jam the face, and delay that by over 100 K. Near or below the simulated amounts of O*, DFT's layers rebuild the face or react, so their saturation is unsure, and a real face may go on reacting."}, {"member": "Ni(EtCp)2", "note": "None up to 923 K in rev-vdW-DF2, r²SCAN+rVV10, optB88-vdW and RPBE. The precursor's carbon has no sink in the model's main runs, so any that stays shuts the face, and limits the growth by assumption. A lack of deposition by the precursor alone, or a window's upper end, is therefore no sign that it's stable. In the other limit, if its carbon can also become graphite with no barrier, which may be too easy, the precursor alone first goes on depositing at 400 °C in rev-vdW-DF2. Only bare C atoms and chains become graphite, so any other fragments can jam the face, and delay that by over 100 K. Near or below the simulated amounts of C*, DFT's layers rebuild the face or react, so their saturation is unsure, and a real face may go on reacting."}, {"member": "Ni(Me-amd)2", "note": "None up to 923 K in rev-vdW-DF2, r²SCAN+rVV10, optB88-vdW and RPBE. Any metal from the precursor by itself grows at this compound face's rates, though it would soon cover the face, so such growth may be false. As the precursor lands, a ligand already lets go of much of its hold on the metal, so its binding includes that, and its first barriers aren't those of the whole molecule. Whether a search finds such a form is partly chance, and can make similar precursors' binding differ by over 2 eV. The precursor's carbon has no sink in the model's main runs, so any that stays shuts the face, and limits the growth by assumption. A lack of deposition by the precursor alone, or a window's upper end, is therefore no sign that it's stable. In the other limit, if its carbon can also become graphite with no barrier, which may be too easy, the precursor alone first goes on depositing at 50 °C in rev-vdW-DF2. Only bare C atoms and chains become graphite, so any other fragments can jam the face, and delay that by over 100 K. At 225 °C in RPBE the cycles don't settle, but swing, and their mean is given. Such swings need the model's uniform layer, and may not be real. In rev-vdW-DF2 at 250 to 350 °C a dose converts or removes nearly all of the main solid in the one layer within reach, so with a deeper reach it might go on. Near or below the simulated amounts of C*, DFT's layers rebuild the face or react, so their saturation is unsure, and a real face may go on reacting."}, {"member": "Ni(acac)2", "note": "None up to 923 K in rev-vdW-DF2, r²SCAN+rVV10, optB88-vdW and RPBE. As the precursor lands, a ligand already lets go of much of its hold on the metal, so its binding includes that, and its first barriers aren't those of the whole molecule. Whether a search finds such a form is partly chance, and can make similar precursors' binding differ by over 2 eV. The precursor's carbon has no sink in the model's main runs, so any that stays shuts the face, and limits the growth by assumption. A lack of deposition by the precursor alone, or a window's upper end, is therefore no sign that it's stable. In the other limit, if its carbon can also become graphite with no barrier, which may be too easy, the precursor alone still stops up to 650 °C in rev-vdW-DF2. Other residues, or fragments that don't reach bare C, can still shut the face, so that is no sign of stability either. Near or below the simulated amounts of O*, DFT's layers rebuild the face or react, so their saturation is unsure, and a real face may go on reacting."}, {"member": "Ni(dmap)2", "note": "None up to 923 K in rev-vdW-DF2, r²SCAN+rVV10, optB88-vdW and RPBE. With shared crowding, 648 K. The cycles already deposit from 398 K in r²SCAN+rVV10 (solid C) and 423 K in RPBE (solid C), and only the favouring of that solid keeps this from counting. How much of it would form wasn't calculated. Any metal from the precursor by itself grows at this compound face's rates, though it would soon cover the face, so such growth may be false. As the precursor lands, a ligand already lets go of much of its hold on the metal, so its binding includes that, and its first barriers aren't those of the whole molecule. Whether a search finds such a form is partly chance, and can make similar precursors' binding differ by over 2 eV. The precursor's carbon has no sink in the model's main runs, so any that stays shuts the face, and limits the growth by assumption. A lack of deposition by the precursor alone, or a window's upper end, is therefore no sign that it's stable. In the other limit, if its carbon can also become graphite with no barrier, which may be too easy, the precursor alone first goes on depositing at 50 °C in rev-vdW-DF2. Only bare C atoms and chains become graphite, so any other fragments can jam the face, and delay that by over 100 K. At 100 °C in r²SCAN+rVV10 the cycles don't settle, but swing, and their mean is given. Such swings need the model's uniform layer, and may not be real. In rev-vdW-DF2 at 50 and 225 to 250 °C a dose converts or removes nearly all of the main solid in the one layer within reach, so with a deeper reach it might go on. Near or below the simulated amounts of O*, DFT's layers rebuild the face or react, so their saturation is unsure, and a real face may go on reacting."}, {"member": "Ni(iPr-amd)2", "note": "None up to 923 K in rev-vdW-DF2, r²SCAN+rVV10, optB88-vdW and RPBE. In rev-vdW-DF2, r²SCAN+rVV10 and optB88-vdW it may lie at a temperature above 673 K whose equations couldn't be integrated. The precursor's carbon has no sink in the model's main runs, so any that stays shuts the face, and limits the growth by assumption. A lack of deposition by the precursor alone, or a window's upper end, is therefore no sign that it's stable. In the other limit, if its carbon can also become graphite with no barrier, which may be too easy, the precursor alone still stops up to 650 °C in rev-vdW-DF2. Other residues, or fragments that don't reach bare C, can still shut the face, so that is no sign of stability either. In rev-vdW-DF2, optB88-vdW and RPBE the equations couldn't be integrated at some temperatures up to 400 °C, which count as giving no growth."}, {"member": "Ni(iPr-dad)2", "note": "None up to 923 K in rev-vdW-DF2, r²SCAN+rVV10, optB88-vdW and RPBE. In rev-vdW-DF2, r²SCAN+rVV10 and optB88-vdW it may lie at a temperature above 673 K whose equations couldn't be integrated. The precursor's carbon has no sink in the model's main runs, so any that stays shuts the face, and limits the growth by assumption. A lack of deposition by the precursor alone, or a window's upper end, is therefore no sign that it's stable. In the other limit, if its carbon can also become graphite with no barrier, which may be too easy, the precursor alone still stops up to 650 °C in rev-vdW-DF2. Other residues, or fragments that don't reach bare C, can still shut the face, so that is no sign of stability either. In rev-vdW-DF2 and optB88-vdW the equations couldn't be integrated at some temperatures up to 400 °C, which count as giving no growth."}, {"member": "Ni(tmeda)Cl2", "note": "None up to 923 K in rev-vdW-DF2, r²SCAN+rVV10, optB88-vdW and RPBE. Any metal from the precursor by itself grows at this compound face's rates, though it would soon cover the face, so such growth may be false. As the precursor lands, a ligand already lets go of much of its hold on the metal, so its binding includes that, and its first barriers aren't those of the whole molecule. Whether a search finds such a form is partly chance, and can make similar precursors' binding differ by over 2 eV. The precursor's carbon has no sink in the model's main runs, so any that stays shuts the face, and limits the growth by assumption. A lack of deposition by the precursor alone, or a window's upper end, is therefore no sign that it's stable. In the other limit, if its carbon can also become graphite with no barrier, which may be too easy, the precursor alone first goes on depositing at 350 °C in rev-vdW-DF2. Only bare C atoms and chains become graphite, so any other fragments can jam the face, and delay that by over 100 K. Each functional takes free Ni(tmeda)Cl2 at its own lowest spin, with 0 unpaired electrons in rev-vdW-DF2, but 2 in r²SCAN+rVV10 and 2 in RPBE. On the face they all began from rev-vdW-DF2's spin, so one that favours another may bind it too weakly, by up to several tenths of an eV. Near or below the simulated amounts of C*, DFT's layers rebuild the face or react, so their saturation is unsure, and a real face may go on reacting."}, {"member": "NiCl2", "note": "None up to 923 K in rev-vdW-DF2 and optB88-vdW. For this halide the functionals may err downhill. rev-vdW-DF2's enthalpy of NiCl2(g) → Ni(s) + Cl2(g) at 25 °C is 0.29 eV, 63% under CCSD(T)'s 0.78 (which uses the metal's measured sublimation), and optB88-vdW's is near it. So their growth, above all by the precursor alone, may be false or begin too cold. Any metal from the precursor by itself grows at this compound face's rates, though it would soon cover the face, so such growth may be false. In rev-vdW-DF2 NiCl2's dose is over 10,000 times its vapour pressure at 50 to 275 °C, so it would probably just condense there. The model doesn't let it, so any growth there may be false. In rev-vdW-DF2 at 75 to 400 °C a dose converts or removes nearly all of the main solid in the one layer within reach, so with a deeper reach it might go on. Near or below the simulated amounts of C*, DFT's layers rebuild the face or react, so their saturation is unsure, and a real face may go on reacting.", "r²SCAN+rVV10": 373.0, "RPBE": 423.0}, {"member": "NiCp(NO)", "note": "None up to 923 K in rev-vdW-DF2, r²SCAN+rVV10, optB88-vdW and RPBE. Any metal from the precursor by itself grows at this compound face's rates, though it would soon cover the face, so such growth may be false. As the precursor lands, a ligand already lets go of much of its hold on the metal, so its binding includes that, and its first barriers aren't those of the whole molecule. Whether a search finds such a form is partly chance, and can make similar precursors' binding differ by over 2 eV. The precursor's carbon has no sink in the model's main runs, so any that stays shuts the face, and limits the growth by assumption. A lack of deposition by the precursor alone, or a window's upper end, is therefore no sign that it's stable. In the other limit, if its carbon can also become graphite with no barrier, which may be too easy, the precursor alone still stops up to 650 °C in rev-vdW-DF2. Other residues, or fragments that don't reach bare C, can still shut the face, so that is no sign of stability either. Near or below the simulated amounts of O*, DFT's layers rebuild the face or react, so their saturation is unsure, and a real face may go on reacting."}]}, {"quantity": "the lowest temperature at which the precursor by itself goes on depositing its metal, or a carbide, nitride, oxide or phosphide of it, in K", "methods_and_checks": ["Our own mean-field simulations of thermal ALD on one face of the film, every 25 °C from 50 to 650 °C, with rate constants from plane-wave DFT: rev-vdW-DF2's structures and vibrations, and each functional's single points. Doses are 10 Pa of the precursor for 2 s and 100 Pa of each co-reactant for 10 s. optB88-vdW is close kin to rev-vdW-DF2, and RPBE has no dispersion, which can give a molecule a false barrier to landing. The model has only the film's own surface and buries free carbon only where a quantity says so, so it can miss the decomposition that ends a real window. It assumes that by-products never return, so that an uphill cycle can run, that a dose of Si or B limits itself, and that just one layer of a compound film can react in a cycle, and mixes freely. It also assumes that H and a co-reactant's own species don't crowd the precursor's, though in DFT's layers they do. Many windows rest on that, so a note gives rev-vdW-DF2's value with shared crowding where it differs. Each cycle has its own list of steps, whose choice can change a carbon-bearing precursor's growth hundreds of times, and decide whether there is any. A full layer can jam, since a step's products need their whole size in it, which can give a false lack of growth. Growth can be very sensitive to those sizes: making one residue 7% smaller cut one cycle's a hundredfold, and giving fragments that differ only in H their own sizes, in place of one, moved some onsets by over 200 K, in several functionals alike. Growth counts as the film's where it's near its composition, the precursor doesn't go on depositing with its residues, and no one foreign solid stays favoured, with over one atom a nm² of its foreign elements on the face, through all the doses (in unlimited growth, the precursor's) of the last cycle, or of most of the last ones where they swing. One usually is after some dose, so a real film may be impure. Growth doesn't count as self-limited where a longer dose of the precursor, or of a co-reactant with Al or Zn, was found to raise the deposit steeply, to several layers. All four functionals put every checked deposition from a halide, a carbonyl or RuO4 too far uphill, by about half of its enthalpy's mean size, so a lack of growth, or etching, may be false even where they agree. This model missed our pass mark against published processes (70% of each outcome right, and temperatures within 50 K, better than guessing their median and 75% in order). So did an earlier version, whose cases guided its changes. It ran at its own doses, on flat faces, and is fitted to no case, but wasn't built blind to any. Growth counted, self-limited or not, at any temperature that the paper tried, unless one foreign solid stayed favoured. The figures are rev-vdW-DF2's. Its new cases are too few for a pass. Of 6 processes that grew the metal, it grew it in 3, but all of those are just old cases with one more dose. In 6 that grew an oxide or a nitride, it grew no metal, but nothing else either. For 7 precursors, its temperatures of decomposition were a mean 219 K from the published ones (42% of the absolute temperature; +162 K with its sign), or 120 K (23%; +40 K) if their carbon can become graphite, against 85 K for guessing their median. Many of the published ones are only upper bounds, and one is disputed. On the old cases, which are no test of the changes, it grew the metal in 19 of the 24 that did (RPBE in 4, and rev-vdW-DF2 in 2 if every adsorbate crowds every other), and wrongly in 3 of the 11 that didn't. It was off by 78 K (16%; +58 K) in 18 lowest reported temperatures of growth, against 47 K for guessing, and by 267 K (50%; +255 K) in 8 of decomposition, or 126 K (24%; +37 K) with graphite, against 86 K. Temperatures outside 50 to 650 °C count as those ends, and without graphite 9 of the 15 precursors didn't decompose below 650 °C. Most of the processes that grew the metal burn the ligands of Ru, Rh or Ir, and none confirms the model's growth from a chloride, or of a silicide or an aluminide. The model also missed our pass mark on published processes for Co, Cu, Ni, Pt, W and four nitrides, with no silicide or aluminide among them. They were listed beforehand, but the model was then changed after runs on closely related cycles, and a few weren't calculated. In rev-vdW-DF2 it grew the metal in 13 of 15 that did (7 if every adsorbate crowds every other, and 4 in RPBE), though two of those were only a Cu precursor's own decomposition. The count stayed at 13 until more of nitrogen's steps were added, which made it 14, but that came after these results had been seen, so the gain is no test. It grew the metal in just 2 of 12 more that had been set aside as poorer tests. It grew a conducting nitride in 2 of 10 that did, and only from 450 °C. Of 28 that gave an oxide, another nitride or nothing, it wrongly grew the conductor in 11 (4 with that crowding), and nothing in 14. With O₂ or O₃ as the only co-reactant, all 12 processes of Co, Cu, Ni and W really gave oxides, but it gave the metal in 7. It was off by a mean 122 K (23% of the absolute temperature; +89 K with its sign) in 11 lowest reported temperatures of growth, most of all on the nitrides, against 79 K for guessing their median. In 11 temperatures of decomposition, many only bounds and none on Cu or Ni, it was off by 264 K (51%; +264 K), or 135 K (26%; +84 K) with graphite, against 66 K. Those figures count as 650 °C the 2 that didn't grow below that, and the 7 that didn't decompose (1 with graphite)."], "members": [{"member": "Ni(CH2CHCH2)2", "note": "With shared crowding, 823 K. Any metal from the precursor by itself grows at this compound face's rates, though it would soon cover the face, so such growth may be false. The precursor's carbon has no sink in the model's main runs, so any that stays shuts the face, and limits the growth by assumption. A lack of deposition by the precursor alone, or a window's upper end, is therefore no sign that it's stable. In the other limit, if its carbon can also become graphite with no barrier, which may be too easy, the precursor alone first goes on depositing at 575 °C in rev-vdW-DF2. Only bare C atoms and chains become graphite, so any other fragments can jam the face, and delay that by over 100 K. Near or below the simulated amounts of C*, DFT's layers rebuild the face or react, so their saturation is unsure, and a real face may go on reacting.", "rev-vdW-DF2": 848.0, "r²SCAN+rVV10": 923.0, "optB88-vdW": 848.0, "RPBE": 873.0}, {"member": "Ni(CH2CHCH2)Cp", "note": "Any metal from the precursor by itself grows at this compound face's rates, though it would soon cover the face, so such growth may be false. As the precursor lands, a ligand already lets go of much of its hold on the metal, so its binding includes that, and its first barriers aren't those of the whole molecule. Whether a search finds such a form is partly chance, and can make similar precursors' binding differ by over 2 eV. The precursor's carbon has no sink in the model's main runs, so any that stays shuts the face, and limits the growth by assumption. A lack of deposition by the precursor alone, or a window's upper end, is therefore no sign that it's stable. In the other limit, if its carbon can also become graphite with no barrier, which may be too easy, the precursor alone first goes on depositing at 450 °C in rev-vdW-DF2. Only bare C atoms and chains become graphite, so any other fragments can jam the face, and delay that by over 100 K. Near or below the simulated amounts of C*, DFT's layers rebuild the face or react, so their saturation is unsure, and a real face may go on reacting.", "rev-vdW-DF2": 773.0, "r²SCAN+rVV10": 848.0, "optB88-vdW": 798.0, "RPBE": 823.0}, {"member": "Ni(CO)4", "note": "With shared crowding, 398 K. Any metal from the precursor by itself grows at this compound face's rates, though it would soon cover the face, so such growth may be false. The precursor's carbon has no sink in the model's main runs, so any that stays shuts the face, and limits the growth by assumption. A lack of deposition by the precursor alone, or a window's upper end, is therefore no sign that it's stable. In the other limit, if its carbon can also become graphite with no barrier, which may be too easy, the precursor alone first goes on depositing at 125 °C in rev-vdW-DF2. Only bare C atoms and chains become graphite, so any other fragments can jam the face, and delay that by over 100 K. Near or below the simulated amounts of O*, DFT's layers rebuild the face or react, so their saturation is unsure, and a real face may go on reacting.", "rev-vdW-DF2": 373.0, "r²SCAN+rVV10": 423.0, "optB88-vdW": 373.0, "RPBE": 523.0}, {"member": "Ni(EtCp)2", "note": "No temperature can be given in rev-vdW-DF2, r²SCAN+rVV10, optB88-vdW and RPBE. With shared crowding, 873 K. The precursor's carbon has no sink in the model's main runs, so any that stays shuts the face, and limits the growth by assumption. A lack of deposition by the precursor alone, or a window's upper end, is therefore no sign that it's stable. In the other limit, if its carbon can also become graphite with no barrier, which may be too easy, the precursor alone first goes on depositing at 400 °C in rev-vdW-DF2. Only bare C atoms and chains become graphite, so any other fragments can jam the face, and delay that by over 100 K. Near or below the simulated amounts of C*, DFT's layers rebuild the face or react, so their saturation is unsure, and a real face may go on reacting."}, {"member": "Ni(Me-amd)2", "note": "Perhaps lower in rev-vdW-DF2. With shared crowding, 448 K. Any metal from the precursor by itself grows at this compound face's rates, though it would soon cover the face, so such growth may be false. As the precursor lands, a ligand already lets go of much of its hold on the metal, so its binding includes that, and its first barriers aren't those of the whole molecule. Whether a search finds such a form is partly chance, and can make similar precursors' binding differ by over 2 eV. The precursor's carbon has no sink in the model's main runs, so any that stays shuts the face, and limits the growth by assumption. A lack of deposition by the precursor alone, or a window's upper end, is therefore no sign that it's stable. In the other limit, if its carbon can also become graphite with no barrier, which may be too easy, the precursor alone first goes on depositing at 50 °C in rev-vdW-DF2. Only bare C atoms and chains become graphite, so any other fragments can jam the face, and delay that by over 100 K. Near or below the simulated amounts of C*, DFT's layers rebuild the face or react, so their saturation is unsure, and a real face may go on reacting.", "r²SCAN+rVV10": 373.0, "optB88-vdW": 348.0, "RPBE": 348.0}, {"member": "Ni(acac)2", "note": "No temperature can be given in rev-vdW-DF2, r²SCAN+rVV10, optB88-vdW and RPBE. As the precursor lands, a ligand already lets go of much of its hold on the metal, so its binding includes that, and its first barriers aren't those of the whole molecule. Whether a search finds such a form is partly chance, and can make similar precursors' binding differ by over 2 eV. The precursor's carbon has no sink in the model's main runs, so any that stays shuts the face, and limits the growth by assumption. A lack of deposition by the precursor alone, or a window's upper end, is therefore no sign that it's stable. In the other limit, if its carbon can also become graphite with no barrier, which may be too easy, the precursor alone still stops up to 650 °C in rev-vdW-DF2. Other residues, or fragments that don't reach bare C, can still shut the face, so that is no sign of stability either. Near or below the simulated amounts of O*, DFT's layers rebuild the face or react, so their saturation is unsure, and a real face may go on reacting."}, {"member": "Ni(dmap)2", "note": "Perhaps lower in rev-vdW-DF2, r²SCAN+rVV10 and optB88-vdW. With shared crowding, 373 K. Any metal from the precursor by itself grows at this compound face's rates, though it would soon cover the face, so such growth may be false. As the precursor lands, a ligand already lets go of much of its hold on the metal, so its binding includes that, and its first barriers aren't those of the whole molecule. Whether a search finds such a form is partly chance, and can make similar precursors' binding differ by over 2 eV. The precursor's carbon has no sink in the model's main runs, so any that stays shuts the face, and limits the growth by assumption. A lack of deposition by the precursor alone, or a window's upper end, is therefore no sign that it's stable. In the other limit, if its carbon can also become graphite with no barrier, which may be too easy, the precursor alone first goes on depositing at 50 °C in rev-vdW-DF2. Only bare C atoms and chains become graphite, so any other fragments can jam the face, and delay that by over 100 K. Near or below the simulated amounts of O*, DFT's layers rebuild the face or react, so their saturation is unsure, and a real face may go on reacting.", "RPBE": 398.0}, {"member": "Ni(iPr-amd)2", "note": "No temperature can be given in rev-vdW-DF2, r²SCAN+rVV10, optB88-vdW and RPBE. In rev-vdW-DF2, r²SCAN+rVV10 and optB88-vdW it may lie at a temperature above 673 K whose equations couldn't be integrated. The precursor's carbon has no sink in the model's main runs, so any that stays shuts the face, and limits the growth by assumption. A lack of deposition by the precursor alone, or a window's upper end, is therefore no sign that it's stable. In the other limit, if its carbon can also become graphite with no barrier, which may be too easy, the precursor alone still stops up to 650 °C in rev-vdW-DF2. Other residues, or fragments that don't reach bare C, can still shut the face, so that is no sign of stability either. In rev-vdW-DF2, optB88-vdW and RPBE the equations couldn't be integrated at some temperatures up to 400 °C, which count as giving no growth."}, {"member": "Ni(iPr-dad)2", "note": "No temperature can be given in rev-vdW-DF2, r²SCAN+rVV10, optB88-vdW and RPBE. In rev-vdW-DF2, r²SCAN+rVV10 and optB88-vdW it may lie at a temperature above 673 K whose equations couldn't be integrated. The precursor's carbon has no sink in the model's main runs, so any that stays shuts the face, and limits the growth by assumption. A lack of deposition by the precursor alone, or a window's upper end, is therefore no sign that it's stable. In the other limit, if its carbon can also become graphite with no barrier, which may be too easy, the precursor alone still stops up to 650 °C in rev-vdW-DF2. Other residues, or fragments that don't reach bare C, can still shut the face, so that is no sign of stability either. In rev-vdW-DF2 and optB88-vdW the equations couldn't be integrated at some temperatures up to 400 °C, which count as giving no growth."}, {"member": "Ni(tmeda)Cl2", "note": "With shared crowding, 648 K. Any metal from the precursor by itself grows at this compound face's rates, though it would soon cover the face, so such growth may be false. As the precursor lands, a ligand already lets go of much of its hold on the metal, so its binding includes that, and its first barriers aren't those of the whole molecule. Whether a search finds such a form is partly chance, and can make similar precursors' binding differ by over 2 eV. The precursor's carbon has no sink in the model's main runs, so any that stays shuts the face, and limits the growth by assumption. A lack of deposition by the precursor alone, or a window's upper end, is therefore no sign that it's stable. In the other limit, if its carbon can also become graphite with no barrier, which may be too easy, the precursor alone first goes on depositing at 350 °C in rev-vdW-DF2. Only bare C atoms and chains become graphite, so any other fragments can jam the face, and delay that by over 100 K. Each functional takes free Ni(tmeda)Cl2 at its own lowest spin, with 0 unpaired electrons in rev-vdW-DF2, but 2 in r²SCAN+rVV10 and 2 in RPBE. On the face they all began from rev-vdW-DF2's spin, so one that favours another may bind it too weakly, by up to several tenths of an eV. Near or below the simulated amounts of C*, DFT's layers rebuild the face or react, so their saturation is unsure, and a real face may go on reacting.", "rev-vdW-DF2": 773.0, "r²SCAN+rVV10": 848.0, "optB88-vdW": 773.0, "RPBE": 848.0}, {"member": "NiCl2", "note": "For this halide the functionals may err downhill. rev-vdW-DF2's enthalpy of NiCl2(g) → Ni(s) + Cl2(g) at 25 °C is 0.29 eV, 63% under CCSD(T)'s 0.78 (which uses the metal's measured sublimation), and optB88-vdW's is near it. So their growth, above all by the precursor alone, may be false or begin too cold. Any metal from the precursor by itself grows at this compound face's rates, though it would soon cover the face, so such growth may be false. In rev-vdW-DF2 NiCl2's dose is over 10,000 times its vapour pressure at 50 to 275 °C, so it would probably just condense there. The model doesn't let it, so any growth there may be false.", "rev-vdW-DF2": 523.0, "r²SCAN+rVV10": 923.0, "optB88-vdW": 573.0, "RPBE": 898.0}, {"member": "NiCp(NO)", "note": "No temperature can be given in r²SCAN+rVV10 and optB88-vdW. With shared crowding, none. Any metal from the precursor by itself grows at this compound face's rates, though it would soon cover the face, so such growth may be false. As the precursor lands, a ligand already lets go of much of its hold on the metal, so its binding includes that, and its first barriers aren't those of the whole molecule. Whether a search finds such a form is partly chance, and can make similar precursors' binding differ by over 2 eV. The precursor's carbon has no sink in the model's main runs, so any that stays shuts the face, and limits the growth by assumption. A lack of deposition by the precursor alone, or a window's upper end, is therefore no sign that it's stable. In the other limit, if its carbon can also become graphite with no barrier, which may be too easy, the precursor alone still stops up to 650 °C in rev-vdW-DF2. Other residues, or fragments that don't reach bare C, can still shut the face, so that is no sign of stability either. Near or below the simulated amounts of O*, DFT's layers rebuild the face or react, so their saturation is unsure, and a real face may go on reacting.", "rev-vdW-DF2": 898.0, "RPBE": 923.0}]}, {"quantity": "the lowest temperature at which one dose of the precursor by itself leaves a C atom a nm² in broken ligands, in K", "methods_and_checks": ["Our own mean-field simulations of thermal ALD on one face of the film, every 25 °C from 50 to 650 °C, with rate constants from plane-wave DFT: rev-vdW-DF2's structures and vibrations, and each functional's single points. Doses are 10 Pa of the precursor for 2 s and 100 Pa of each co-reactant for 10 s. optB88-vdW is close kin to rev-vdW-DF2, and RPBE has no dispersion, which can give a molecule a false barrier to landing. The model has only the film's own surface and buries free carbon only where a quantity says so, so it can miss the decomposition that ends a real window. It assumes that by-products never return, so that an uphill cycle can run, that a dose of Si or B limits itself, and that just one layer of a compound film can react in a cycle, and mixes freely. It also assumes that H and a co-reactant's own species don't crowd the precursor's, though in DFT's layers they do. Many windows rest on that, so a note gives rev-vdW-DF2's value with shared crowding where it differs. Each cycle has its own list of steps, whose choice can change a carbon-bearing precursor's growth hundreds of times, and decide whether there is any. A full layer can jam, since a step's products need their whole size in it, which can give a false lack of growth. Growth can be very sensitive to those sizes: making one residue 7% smaller cut one cycle's a hundredfold, and giving fragments that differ only in H their own sizes, in place of one, moved some onsets by over 200 K, in several functionals alike. Growth counts as the film's where it's near its composition, the precursor doesn't go on depositing with its residues, and no one foreign solid stays favoured, with over one atom a nm² of its foreign elements on the face, through all the doses (in unlimited growth, the precursor's) of the last cycle, or of most of the last ones where they swing. One usually is after some dose, so a real film may be impure. Growth doesn't count as self-limited where a longer dose of the precursor, or of a co-reactant with Al or Zn, was found to raise the deposit steeply, to several layers. All four functionals put every checked deposition from a halide, a carbonyl or RuO4 too far uphill, by about half of its enthalpy's mean size, so a lack of growth, or etching, may be false even where they agree. This model missed our pass mark against published processes (70% of each outcome right, and temperatures within 50 K, better than guessing their median and 75% in order). So did an earlier version, whose cases guided its changes. It ran at its own doses, on flat faces, and is fitted to no case, but wasn't built blind to any. Growth counted, self-limited or not, at any temperature that the paper tried, unless one foreign solid stayed favoured. The figures are rev-vdW-DF2's. Its new cases are too few for a pass. Of 6 processes that grew the metal, it grew it in 3, but all of those are just old cases with one more dose. In 6 that grew an oxide or a nitride, it grew no metal, but nothing else either. For 7 precursors, its temperatures of decomposition were a mean 219 K from the published ones (42% of the absolute temperature; +162 K with its sign), or 120 K (23%; +40 K) if their carbon can become graphite, against 85 K for guessing their median. Many of the published ones are only upper bounds, and one is disputed. On the old cases, which are no test of the changes, it grew the metal in 19 of the 24 that did (RPBE in 4, and rev-vdW-DF2 in 2 if every adsorbate crowds every other), and wrongly in 3 of the 11 that didn't. It was off by 78 K (16%; +58 K) in 18 lowest reported temperatures of growth, against 47 K for guessing, and by 267 K (50%; +255 K) in 8 of decomposition, or 126 K (24%; +37 K) with graphite, against 86 K. Temperatures outside 50 to 650 °C count as those ends, and without graphite 9 of the 15 precursors didn't decompose below 650 °C. Most of the processes that grew the metal burn the ligands of Ru, Rh or Ir, and none confirms the model's growth from a chloride, or of a silicide or an aluminide. The model also missed our pass mark on published processes for Co, Cu, Ni, Pt, W and four nitrides, with no silicide or aluminide among them. They were listed beforehand, but the model was then changed after runs on closely related cycles, and a few weren't calculated. In rev-vdW-DF2 it grew the metal in 13 of 15 that did (7 if every adsorbate crowds every other, and 4 in RPBE), though two of those were only a Cu precursor's own decomposition. The count stayed at 13 until more of nitrogen's steps were added, which made it 14, but that came after these results had been seen, so the gain is no test. It grew the metal in just 2 of 12 more that had been set aside as poorer tests. It grew a conducting nitride in 2 of 10 that did, and only from 450 °C. Of 28 that gave an oxide, another nitride or nothing, it wrongly grew the conductor in 11 (4 with that crowding), and nothing in 14. With O₂ or O₃ as the only co-reactant, all 12 processes of Co, Cu, Ni and W really gave oxides, but it gave the metal in 7. It was off by a mean 122 K (23% of the absolute temperature; +89 K with its sign) in 11 lowest reported temperatures of growth, most of all on the nitrides, against 79 K for guessing their median. In 11 temperatures of decomposition, many only bounds and none on Cu or Ni, it was off by 264 K (51%; +264 K), or 135 K (26%; +84 K) with graphite, against 66 K. Those figures count as 650 °C the 2 that didn't grow below that, and the 7 that didn't decompose (1 with graphite)."], "members": [{"member": "Ni(CH2CHCH2)2", "note": "Perhaps lower in rev-vdW-DF2, r²SCAN+rVV10, optB88-vdW and RPBE. With shared crowding, 373 K. Any metal from the precursor by itself grows at this compound face's rates, though it would soon cover the face, so such growth may be false. The precursor's carbon has no sink in the model's main runs, so any that stays shuts the face, and limits the growth by assumption. A lack of deposition by the precursor alone, or a window's upper end, is therefore no sign that it's stable. In the other limit, if its carbon can also become graphite with no barrier, which may be too easy, the precursor alone first goes on depositing at 575 °C in rev-vdW-DF2. Only bare C atoms and chains become graphite, so any other fragments can jam the face, and delay that by over 100 K. Near or below the simulated amounts of C*, DFT's layers rebuild the face or react, so their saturation is unsure, and a real face may go on reacting."}, {"member": "Ni(CH2CHCH2)Cp", "note": "Perhaps lower in rev-vdW-DF2, r²SCAN+rVV10, optB88-vdW and RPBE. With shared crowding, 423 K. Any metal from the precursor by itself grows at this compound face's rates, though it would soon cover the face, so such growth may be false. As the precursor lands, a ligand already lets go of much of its hold on the metal, so its binding includes that, and its first barriers aren't those of the whole molecule. Whether a search finds such a form is partly chance, and can make similar precursors' binding differ by over 2 eV. The precursor's carbon has no sink in the model's main runs, so any that stays shuts the face, and limits the growth by assumption. A lack of deposition by the precursor alone, or a window's upper end, is therefore no sign that it's stable. In the other limit, if its carbon can also become graphite with no barrier, which may be too easy, the precursor alone first goes on depositing at 450 °C in rev-vdW-DF2. Only bare C atoms and chains become graphite, so any other fragments can jam the face, and delay that by over 100 K. Near or below the simulated amounts of C*, DFT's layers rebuild the face or react, so their saturation is unsure, and a real face may go on reacting."}, {"member": "Ni(CO)4", "note": "Perhaps lower in rev-vdW-DF2, optB88-vdW and RPBE. Any metal from the precursor by itself grows at this compound face's rates, though it would soon cover the face, so such growth may be false. The precursor's carbon has no sink in the model's main runs, so any that stays shuts the face, and limits the growth by assumption. A lack of deposition by the precursor alone, or a window's upper end, is therefore no sign that it's stable. In the other limit, if its carbon can also become graphite with no barrier, which may be too easy, the precursor alone first goes on depositing at 125 °C in rev-vdW-DF2. Only bare C atoms and chains become graphite, so any other fragments can jam the face, and delay that by over 100 K. Near or below the simulated amounts of O*, DFT's layers rebuild the face or react, so their saturation is unsure, and a real face may go on reacting.", "r²SCAN+rVV10": 373.0}, {"member": "Ni(EtCp)2", "note": "Perhaps lower in rev-vdW-DF2, r²SCAN+rVV10, optB88-vdW and RPBE. The precursor's carbon has no sink in the model's main runs, so any that stays shuts the face, and limits the growth by assumption. A lack of deposition by the precursor alone, or a window's upper end, is therefore no sign that it's stable. In the other limit, if its carbon can also become graphite with no barrier, which may be too easy, the precursor alone first goes on depositing at 400 °C in rev-vdW-DF2. Only bare C atoms and chains become graphite, so any other fragments can jam the face, and delay that by over 100 K. Near or below the simulated amounts of C*, DFT's layers rebuild the face or react, so their saturation is unsure, and a real face may go on reacting."}, {"member": "Ni(Me-amd)2", "note": "Perhaps lower in rev-vdW-DF2, r²SCAN+rVV10, optB88-vdW and RPBE. Any metal from the precursor by itself grows at this compound face's rates, though it would soon cover the face, so such growth may be false. As the precursor lands, a ligand already lets go of much of its hold on the metal, so its binding includes that, and its first barriers aren't those of the whole molecule. Whether a search finds such a form is partly chance, and can make similar precursors' binding differ by over 2 eV. The precursor's carbon has no sink in the model's main runs, so any that stays shuts the face, and limits the growth by assumption. A lack of deposition by the precursor alone, or a window's upper end, is therefore no sign that it's stable. In the other limit, if its carbon can also become graphite with no barrier, which may be too easy, the precursor alone first goes on depositing at 50 °C in rev-vdW-DF2. Only bare C atoms and chains become graphite, so any other fragments can jam the face, and delay that by over 100 K. Near or below the simulated amounts of C*, DFT's layers rebuild the face or react, so their saturation is unsure, and a real face may go on reacting."}, {"member": "Ni(acac)2", "note": "Perhaps lower in rev-vdW-DF2, r²SCAN+rVV10, optB88-vdW and RPBE. As the precursor lands, a ligand already lets go of much of its hold on the metal, so its binding includes that, and its first barriers aren't those of the whole molecule. Whether a search finds such a form is partly chance, and can make similar precursors' binding differ by over 2 eV. The precursor's carbon has no sink in the model's main runs, so any that stays shuts the face, and limits the growth by assumption. A lack of deposition by the precursor alone, or a window's upper end, is therefore no sign that it's stable. In the other limit, if its carbon can also become graphite with no barrier, which may be too easy, the precursor alone still stops up to 650 °C in rev-vdW-DF2. Other residues, or fragments that don't reach bare C, can still shut the face, so that is no sign of stability either. Near or below the simulated amounts of O*, DFT's layers rebuild the face or react, so their saturation is unsure, and a real face may go on reacting."}, {"member": "Ni(dmap)2", "note": "Perhaps lower in optB88-vdW. With shared crowding, 373 K. Any metal from the precursor by itself grows at this compound face's rates, though it would soon cover the face, so such growth may be false. As the precursor lands, a ligand already lets go of much of its hold on the metal, so its binding includes that, and its first barriers aren't those of the whole molecule. Whether a search finds such a form is partly chance, and can make similar precursors' binding differ by over 2 eV. The precursor's carbon has no sink in the model's main runs, so any that stays shuts the face, and limits the growth by assumption. A lack of deposition by the precursor alone, or a window's upper end, is therefore no sign that it's stable. In the other limit, if its carbon can also become graphite with no barrier, which may be too easy, the precursor alone first goes on depositing at 50 °C in rev-vdW-DF2. Only bare C atoms and chains become graphite, so any other fragments can jam the face, and delay that by over 100 K. Near or below the simulated amounts of O*, DFT's layers rebuild the face or react, so their saturation is unsure, and a real face may go on reacting.", "rev-vdW-DF2": 398.0, "r²SCAN+rVV10": 423.0, "RPBE": 423.0}, {"member": "Ni(iPr-amd)2", "note": "None up to 923 K in RPBE. Perhaps lower in rev-vdW-DF2, r²SCAN+rVV10 and optB88-vdW. The precursor's carbon has no sink in the model's main runs, so any that stays shuts the face, and limits the growth by assumption. A lack of deposition by the precursor alone, or a window's upper end, is therefore no sign that it's stable. In the other limit, if its carbon can also become graphite with no barrier, which may be too easy, the precursor alone still stops up to 650 °C in rev-vdW-DF2. Other residues, or fragments that don't reach bare C, can still shut the face, so that is no sign of stability either. In rev-vdW-DF2, optB88-vdW and RPBE the equations couldn't be integrated at some temperatures up to 400 °C, which count as giving no growth."}, {"member": "Ni(iPr-dad)2", "note": "None up to 923 K in RPBE. Perhaps lower in rev-vdW-DF2, r²SCAN+rVV10 and optB88-vdW. The precursor's carbon has no sink in the model's main runs, so any that stays shuts the face, and limits the growth by assumption. A lack of deposition by the precursor alone, or a window's upper end, is therefore no sign that it's stable. In the other limit, if its carbon can also become graphite with no barrier, which may be too easy, the precursor alone still stops up to 650 °C in rev-vdW-DF2. Other residues, or fragments that don't reach bare C, can still shut the face, so that is no sign of stability either. In rev-vdW-DF2 and optB88-vdW the equations couldn't be integrated at some temperatures up to 400 °C, which count as giving no growth."}, {"member": "Ni(tmeda)Cl2", "note": "None up to 923 K in RPBE. Perhaps lower in rev-vdW-DF2 and r²SCAN+rVV10. Any metal from the precursor by itself grows at this compound face's rates, though it would soon cover the face, so such growth may be false. As the precursor lands, a ligand already lets go of much of its hold on the metal, so its binding includes that, and its first barriers aren't those of the whole molecule. Whether a search finds such a form is partly chance, and can make similar precursors' binding differ by over 2 eV. The precursor's carbon has no sink in the model's main runs, so any that stays shuts the face, and limits the growth by assumption. A lack of deposition by the precursor alone, or a window's upper end, is therefore no sign that it's stable. In the other limit, if its carbon can also become graphite with no barrier, which may be too easy, the precursor alone first goes on depositing at 350 °C in rev-vdW-DF2. Only bare C atoms and chains become graphite, so any other fragments can jam the face, and delay that by over 100 K. Each functional takes free Ni(tmeda)Cl2 at its own lowest spin, with 0 unpaired electrons in rev-vdW-DF2, but 2 in r²SCAN+rVV10 and 2 in RPBE. On the face they all began from rev-vdW-DF2's spin, so one that favours another may bind it too weakly, by up to several tenths of an eV. Near or below the simulated amounts of C*, DFT's layers rebuild the face or react, so their saturation is unsure, and a real face may go on reacting.", "optB88-vdW": 348.0}, {"member": "NiCp(NO)", "note": "With shared crowding, 448 K. Any metal from the precursor by itself grows at this compound face's rates, though it would soon cover the face, so such growth may be false. As the precursor lands, a ligand already lets go of much of its hold on the metal, so its binding includes that, and its first barriers aren't those of the whole molecule. Whether a search finds such a form is partly chance, and can make similar precursors' binding differ by over 2 eV. The precursor's carbon has no sink in the model's main runs, so any that stays shuts the face, and limits the growth by assumption. A lack of deposition by the precursor alone, or a window's upper end, is therefore no sign that it's stable. In the other limit, if its carbon can also become graphite with no barrier, which may be too easy, the precursor alone still stops up to 650 °C in rev-vdW-DF2. Other residues, or fragments that don't reach bare C, can still shut the face, so that is no sign of stability either. Near or below the simulated amounts of O*, DFT's layers rebuild the face or react, so their saturation is unsure, and a real face may go on reacting.", "rev-vdW-DF2": 698.0, "r²SCAN+rVV10": 498.0, "optB88-vdW": 848.0, "RPBE": 798.0}]}, {"quantity": "the lowest temperature at which the precursor by itself goes on depositing if its carbon can also become graphite with no barrier, in K", "methods_and_checks": ["Our own mean-field simulations of thermal ALD on one face of the film, every 25 °C from 50 to 650 °C, with rate constants from plane-wave DFT: rev-vdW-DF2's structures and vibrations, and each functional's single points. Doses are 10 Pa of the precursor for 2 s and 100 Pa of each co-reactant for 10 s. optB88-vdW is close kin to rev-vdW-DF2, and RPBE has no dispersion, which can give a molecule a false barrier to landing. The model has only the film's own surface and buries free carbon only where a quantity says so, so it can miss the decomposition that ends a real window. It assumes that by-products never return, so that an uphill cycle can run, that a dose of Si or B limits itself, and that just one layer of a compound film can react in a cycle, and mixes freely. It also assumes that H and a co-reactant's own species don't crowd the precursor's, though in DFT's layers they do. Many windows rest on that, so a note gives rev-vdW-DF2's value with shared crowding where it differs. Each cycle has its own list of steps, whose choice can change a carbon-bearing precursor's growth hundreds of times, and decide whether there is any. A full layer can jam, since a step's products need their whole size in it, which can give a false lack of growth. Growth can be very sensitive to those sizes: making one residue 7% smaller cut one cycle's a hundredfold, and giving fragments that differ only in H their own sizes, in place of one, moved some onsets by over 200 K, in several functionals alike. Growth counts as the film's where it's near its composition, the precursor doesn't go on depositing with its residues, and no one foreign solid stays favoured, with over one atom a nm² of its foreign elements on the face, through all the doses (in unlimited growth, the precursor's) of the last cycle, or of most of the last ones where they swing. One usually is after some dose, so a real film may be impure. Growth doesn't count as self-limited where a longer dose of the precursor, or of a co-reactant with Al or Zn, was found to raise the deposit steeply, to several layers. All four functionals put every checked deposition from a halide, a carbonyl or RuO4 too far uphill, by about half of its enthalpy's mean size, so a lack of growth, or etching, may be false even where they agree. This model missed our pass mark against published processes (70% of each outcome right, and temperatures within 50 K, better than guessing their median and 75% in order). So did an earlier version, whose cases guided its changes. It ran at its own doses, on flat faces, and is fitted to no case, but wasn't built blind to any. Growth counted, self-limited or not, at any temperature that the paper tried, unless one foreign solid stayed favoured. The figures are rev-vdW-DF2's. Its new cases are too few for a pass. Of 6 processes that grew the metal, it grew it in 3, but all of those are just old cases with one more dose. In 6 that grew an oxide or a nitride, it grew no metal, but nothing else either. For 7 precursors, its temperatures of decomposition were a mean 219 K from the published ones (42% of the absolute temperature; +162 K with its sign), or 120 K (23%; +40 K) if their carbon can become graphite, against 85 K for guessing their median. Many of the published ones are only upper bounds, and one is disputed. On the old cases, which are no test of the changes, it grew the metal in 19 of the 24 that did (RPBE in 4, and rev-vdW-DF2 in 2 if every adsorbate crowds every other), and wrongly in 3 of the 11 that didn't. It was off by 78 K (16%; +58 K) in 18 lowest reported temperatures of growth, against 47 K for guessing, and by 267 K (50%; +255 K) in 8 of decomposition, or 126 K (24%; +37 K) with graphite, against 86 K. Temperatures outside 50 to 650 °C count as those ends, and without graphite 9 of the 15 precursors didn't decompose below 650 °C. Most of the processes that grew the metal burn the ligands of Ru, Rh or Ir, and none confirms the model's growth from a chloride, or of a silicide or an aluminide. The model also missed our pass mark on published processes for Co, Cu, Ni, Pt, W and four nitrides, with no silicide or aluminide among them. They were listed beforehand, but the model was then changed after runs on closely related cycles, and a few weren't calculated. In rev-vdW-DF2 it grew the metal in 13 of 15 that did (7 if every adsorbate crowds every other, and 4 in RPBE), though two of those were only a Cu precursor's own decomposition. The count stayed at 13 until more of nitrogen's steps were added, which made it 14, but that came after these results had been seen, so the gain is no test. It grew the metal in just 2 of 12 more that had been set aside as poorer tests. It grew a conducting nitride in 2 of 10 that did, and only from 450 °C. Of 28 that gave an oxide, another nitride or nothing, it wrongly grew the conductor in 11 (4 with that crowding), and nothing in 14. With O₂ or O₃ as the only co-reactant, all 12 processes of Co, Cu, Ni and W really gave oxides, but it gave the metal in 7. It was off by a mean 122 K (23% of the absolute temperature; +89 K with its sign) in 11 lowest reported temperatures of growth, most of all on the nitrides, against 79 K for guessing their median. In 11 temperatures of decomposition, many only bounds and none on Cu or Ni, it was off by 264 K (51%; +264 K), or 135 K (26%; +84 K) with graphite, against 66 K. Those figures count as 650 °C the 2 that didn't grow below that, and the 7 that didn't decompose (1 with graphite)."], "members": [{"member": "Ni(CH2CHCH2)2", "note": "With shared crowding, 823 K. Any metal from the precursor by itself grows at this compound face's rates, though it would soon cover the face, so such growth may be false. The precursor's carbon has no sink in the model's main runs, so any that stays shuts the face, and limits the growth by assumption. A lack of deposition by the precursor alone, or a window's upper end, is therefore no sign that it's stable. In the other limit, if its carbon can also become graphite with no barrier, which may be too easy, the precursor alone first goes on depositing at 575 °C in rev-vdW-DF2. Only bare C atoms and chains become graphite, so any other fragments can jam the face, and delay that by over 100 K. Near or below the simulated amounts of C*, DFT's layers rebuild the face or react, so their saturation is unsure, and a real face may go on reacting.", "rev-vdW-DF2": 848.0, "r²SCAN+rVV10": 923.0, "optB88-vdW": 848.0, "RPBE": 873.0}, {"member": "Ni(CH2CHCH2)Cp", "note": "With shared crowding, 773 K. Any metal from the precursor by itself grows at this compound face's rates, though it would soon cover the face, so such growth may be false. As the precursor lands, a ligand already lets go of much of its hold on the metal, so its binding includes that, and its first barriers aren't those of the whole molecule. Whether a search finds such a form is partly chance, and can make similar precursors' binding differ by over 2 eV. The precursor's carbon has no sink in the model's main runs, so any that stays shuts the face, and limits the growth by assumption. A lack of deposition by the precursor alone, or a window's upper end, is therefore no sign that it's stable. In the other limit, if its carbon can also become graphite with no barrier, which may be too easy, the precursor alone first goes on depositing at 450 °C in rev-vdW-DF2. Only bare C atoms and chains become graphite, so any other fragments can jam the face, and delay that by over 100 K. Near or below the simulated amounts of C*, DFT's layers rebuild the face or react, so their saturation is unsure, and a real face may go on reacting.", "rev-vdW-DF2": 723.0, "r²SCAN+rVV10": 723.0, "optB88-vdW": 698.0, "RPBE": 698.0}, {"member": "Ni(CO)4", "note": "Any metal from the precursor by itself grows at this compound face's rates, though it would soon cover the face, so such growth may be false. The precursor's carbon has no sink in the model's main runs, so any that stays shuts the face, and limits the growth by assumption. A lack of deposition by the precursor alone, or a window's upper end, is therefore no sign that it's stable. In the other limit, if its carbon can also become graphite with no barrier, which may be too easy, the precursor alone first goes on depositing at 125 °C in rev-vdW-DF2. Only bare C atoms and chains become graphite, so any other fragments can jam the face, and delay that by over 100 K. Near or below the simulated amounts of O*, DFT's layers rebuild the face or react, so their saturation is unsure, and a real face may go on reacting.", "rev-vdW-DF2": 398.0, "r²SCAN+rVV10": 448.0, "optB88-vdW": 373.0, "RPBE": 598.0}, {"member": "Ni(EtCp)2", "note": "No temperature can be given in RPBE. With shared crowding, none. The precursor's carbon has no sink in the model's main runs, so any that stays shuts the face, and limits the growth by assumption. A lack of deposition by the precursor alone, or a window's upper end, is therefore no sign that it's stable. In the other limit, if its carbon can also become graphite with no barrier, which may be too easy, the precursor alone first goes on depositing at 400 °C in rev-vdW-DF2. Only bare C atoms and chains become graphite, so any other fragments can jam the face, and delay that by over 100 K. Near or below the simulated amounts of C*, DFT's layers rebuild the face or react, so their saturation is unsure, and a real face may go on reacting.", "rev-vdW-DF2": 673.0, "r²SCAN+rVV10": 723.0, "optB88-vdW": 673.0}, {"member": "Ni(Me-amd)2", "note": "Perhaps lower in rev-vdW-DF2. With shared crowding, 448 K. Any metal from the precursor by itself grows at this compound face's rates, though it would soon cover the face, so such growth may be false. As the precursor lands, a ligand already lets go of much of its hold on the metal, so its binding includes that, and its first barriers aren't those of the whole molecule. Whether a search finds such a form is partly chance, and can make similar precursors' binding differ by over 2 eV. The precursor's carbon has no sink in the model's main runs, so any that stays shuts the face, and limits the growth by assumption. A lack of deposition by the precursor alone, or a window's upper end, is therefore no sign that it's stable. In the other limit, if its carbon can also become graphite with no barrier, which may be too easy, the precursor alone first goes on depositing at 50 °C in rev-vdW-DF2. Only bare C atoms and chains become graphite, so any other fragments can jam the face, and delay that by over 100 K. Near or below the simulated amounts of C*, DFT's layers rebuild the face or react, so their saturation is unsure, and a real face may go on reacting.", "r²SCAN+rVV10": 373.0, "optB88-vdW": 348.0, "RPBE": 348.0}, {"member": "Ni(acac)2", "note": "No temperature can be given in rev-vdW-DF2, r²SCAN+rVV10, optB88-vdW and RPBE. As the precursor lands, a ligand already lets go of much of its hold on the metal, so its binding includes that, and its first barriers aren't those of the whole molecule. Whether a search finds such a form is partly chance, and can make similar precursors' binding differ by over 2 eV. The precursor's carbon has no sink in the model's main runs, so any that stays shuts the face, and limits the growth by assumption. A lack of deposition by the precursor alone, or a window's upper end, is therefore no sign that it's stable. In the other limit, if its carbon can also become graphite with no barrier, which may be too easy, the precursor alone still stops up to 650 °C in rev-vdW-DF2. Other residues, or fragments that don't reach bare C, can still shut the face, so that is no sign of stability either. Near or below the simulated amounts of O*, DFT's layers rebuild the face or react, so their saturation is unsure, and a real face may go on reacting."}, {"member": "Ni(dmap)2", "note": "Perhaps lower in rev-vdW-DF2, r²SCAN+rVV10 and optB88-vdW. With shared crowding, 373 K. Any metal from the precursor by itself grows at this compound face's rates, though it would soon cover the face, so such growth may be false. As the precursor lands, a ligand already lets go of much of its hold on the metal, so its binding includes that, and its first barriers aren't those of the whole molecule. Whether a search finds such a form is partly chance, and can make similar precursors' binding differ by over 2 eV. The precursor's carbon has no sink in the model's main runs, so any that stays shuts the face, and limits the growth by assumption. A lack of deposition by the precursor alone, or a window's upper end, is therefore no sign that it's stable. In the other limit, if its carbon can also become graphite with no barrier, which may be too easy, the precursor alone first goes on depositing at 50 °C in rev-vdW-DF2. Only bare C atoms and chains become graphite, so any other fragments can jam the face, and delay that by over 100 K. Near or below the simulated amounts of O*, DFT's layers rebuild the face or react, so their saturation is unsure, and a real face may go on reacting.", "RPBE": 398.0}, {"member": "Ni(iPr-amd)2", "note": "No temperature can be given in rev-vdW-DF2, r²SCAN+rVV10, optB88-vdW and RPBE. In rev-vdW-DF2, r²SCAN+rVV10 and optB88-vdW it may lie at a temperature above 673 K whose equations couldn't be integrated. The precursor's carbon has no sink in the model's main runs, so any that stays shuts the face, and limits the growth by assumption. A lack of deposition by the precursor alone, or a window's upper end, is therefore no sign that it's stable. In the other limit, if its carbon can also become graphite with no barrier, which may be too easy, the precursor alone still stops up to 650 °C in rev-vdW-DF2. Other residues, or fragments that don't reach bare C, can still shut the face, so that is no sign of stability either. In rev-vdW-DF2, optB88-vdW and RPBE the equations couldn't be integrated at some temperatures up to 400 °C, which count as giving no growth."}, {"member": "Ni(iPr-dad)2", "note": "No temperature can be given in rev-vdW-DF2, r²SCAN+rVV10, optB88-vdW and RPBE. In rev-vdW-DF2, r²SCAN+rVV10 and optB88-vdW it may lie at a temperature above 673 K whose equations couldn't be integrated. The precursor's carbon has no sink in the model's main runs, so any that stays shuts the face, and limits the growth by assumption. A lack of deposition by the precursor alone, or a window's upper end, is therefore no sign that it's stable. In the other limit, if its carbon can also become graphite with no barrier, which may be too easy, the precursor alone still stops up to 650 °C in rev-vdW-DF2. Other residues, or fragments that don't reach bare C, can still shut the face, so that is no sign of stability either. In rev-vdW-DF2 and optB88-vdW the equations couldn't be integrated at some temperatures up to 400 °C, which count as giving no growth."}, {"member": "Ni(tmeda)Cl2", "note": "With shared crowding, 648 K. Any metal from the precursor by itself grows at this compound face's rates, though it would soon cover the face, so such growth may be false. As the precursor lands, a ligand already lets go of much of its hold on the metal, so its binding includes that, and its first barriers aren't those of the whole molecule. Whether a search finds such a form is partly chance, and can make similar precursors' binding differ by over 2 eV. The precursor's carbon has no sink in the model's main runs, so any that stays shuts the face, and limits the growth by assumption. A lack of deposition by the precursor alone, or a window's upper end, is therefore no sign that it's stable. In the other limit, if its carbon can also become graphite with no barrier, which may be too easy, the precursor alone first goes on depositing at 350 °C in rev-vdW-DF2. Only bare C atoms and chains become graphite, so any other fragments can jam the face, and delay that by over 100 K. Each functional takes free Ni(tmeda)Cl2 at its own lowest spin, with 0 unpaired electrons in rev-vdW-DF2, but 2 in r²SCAN+rVV10 and 2 in RPBE. On the face they all began from rev-vdW-DF2's spin, so one that favours another may bind it too weakly, by up to several tenths of an eV. Near or below the simulated amounts of C*, DFT's layers rebuild the face or react, so their saturation is unsure, and a real face may go on reacting.", "rev-vdW-DF2": 623.0, "r²SCAN+rVV10": 648.0, "optB88-vdW": 623.0, "RPBE": 848.0}, {"member": "NiCp(NO)", "note": "No temperature can be given in rev-vdW-DF2, r²SCAN+rVV10, optB88-vdW and RPBE. Any metal from the precursor by itself grows at this compound face's rates, though it would soon cover the face, so such growth may be false. As the precursor lands, a ligand already lets go of much of its hold on the metal, so its binding includes that, and its first barriers aren't those of the whole molecule. Whether a search finds such a form is partly chance, and can make similar precursors' binding differ by over 2 eV. The precursor's carbon has no sink in the model's main runs, so any that stays shuts the face, and limits the growth by assumption. A lack of deposition by the precursor alone, or a window's upper end, is therefore no sign that it's stable. In the other limit, if its carbon can also become graphite with no barrier, which may be too easy, the precursor alone still stops up to 650 °C in rev-vdW-DF2. Other residues, or fragments that don't reach bare C, can still shut the face, so that is no sign of stability either. Near or below the simulated amounts of O*, DFT's layers rebuild the face or react, so their saturation is unsure, and a real face may go on reacting."}]}, {"quantity": "the width of the film's window of self-limited growth up to 400 °C, in K (25 for each temperature in it)", "methods_and_checks": ["Our own mean-field simulations of thermal ALD on one face of the film, every 25 °C from 50 to 650 °C, with rate constants from plane-wave DFT: rev-vdW-DF2's structures and vibrations, and each functional's single points. Doses are 10 Pa of the precursor for 2 s and 100 Pa of each co-reactant for 10 s. optB88-vdW is close kin to rev-vdW-DF2, and RPBE has no dispersion, which can give a molecule a false barrier to landing. The model has only the film's own surface and buries free carbon only where a quantity says so, so it can miss the decomposition that ends a real window. It assumes that by-products never return, so that an uphill cycle can run, that a dose of Si or B limits itself, and that just one layer of a compound film can react in a cycle, and mixes freely. It also assumes that H and a co-reactant's own species don't crowd the precursor's, though in DFT's layers they do. Many windows rest on that, so a note gives rev-vdW-DF2's value with shared crowding where it differs. Each cycle has its own list of steps, whose choice can change a carbon-bearing precursor's growth hundreds of times, and decide whether there is any. A full layer can jam, since a step's products need their whole size in it, which can give a false lack of growth. Growth can be very sensitive to those sizes: making one residue 7% smaller cut one cycle's a hundredfold, and giving fragments that differ only in H their own sizes, in place of one, moved some onsets by over 200 K, in several functionals alike. Growth counts as the film's where it's near its composition, the precursor doesn't go on depositing with its residues, and no one foreign solid stays favoured, with over one atom a nm² of its foreign elements on the face, through all the doses (in unlimited growth, the precursor's) of the last cycle, or of most of the last ones where they swing. One usually is after some dose, so a real film may be impure. Growth doesn't count as self-limited where a longer dose of the precursor, or of a co-reactant with Al or Zn, was found to raise the deposit steeply, to several layers. All four functionals put every checked deposition from a halide, a carbonyl or RuO4 too far uphill, by about half of its enthalpy's mean size, so a lack of growth, or etching, may be false even where they agree. This model missed our pass mark against published processes (70% of each outcome right, and temperatures within 50 K, better than guessing their median and 75% in order). So did an earlier version, whose cases guided its changes. It ran at its own doses, on flat faces, and is fitted to no case, but wasn't built blind to any. Growth counted, self-limited or not, at any temperature that the paper tried, unless one foreign solid stayed favoured. The figures are rev-vdW-DF2's. Its new cases are too few for a pass. Of 6 processes that grew the metal, it grew it in 3, but all of those are just old cases with one more dose. In 6 that grew an oxide or a nitride, it grew no metal, but nothing else either. For 7 precursors, its temperatures of decomposition were a mean 219 K from the published ones (42% of the absolute temperature; +162 K with its sign), or 120 K (23%; +40 K) if their carbon can become graphite, against 85 K for guessing their median. Many of the published ones are only upper bounds, and one is disputed. On the old cases, which are no test of the changes, it grew the metal in 19 of the 24 that did (RPBE in 4, and rev-vdW-DF2 in 2 if every adsorbate crowds every other), and wrongly in 3 of the 11 that didn't. It was off by 78 K (16%; +58 K) in 18 lowest reported temperatures of growth, against 47 K for guessing, and by 267 K (50%; +255 K) in 8 of decomposition, or 126 K (24%; +37 K) with graphite, against 86 K. Temperatures outside 50 to 650 °C count as those ends, and without graphite 9 of the 15 precursors didn't decompose below 650 °C. Most of the processes that grew the metal burn the ligands of Ru, Rh or Ir, and none confirms the model's growth from a chloride, or of a silicide or an aluminide. The model also missed our pass mark on published processes for Co, Cu, Ni, Pt, W and four nitrides, with no silicide or aluminide among them. They were listed beforehand, but the model was then changed after runs on closely related cycles, and a few weren't calculated. In rev-vdW-DF2 it grew the metal in 13 of 15 that did (7 if every adsorbate crowds every other, and 4 in RPBE), though two of those were only a Cu precursor's own decomposition. The count stayed at 13 until more of nitrogen's steps were added, which made it 14, but that came after these results had been seen, so the gain is no test. It grew the metal in just 2 of 12 more that had been set aside as poorer tests. It grew a conducting nitride in 2 of 10 that did, and only from 450 °C. Of 28 that gave an oxide, another nitride or nothing, it wrongly grew the conductor in 11 (4 with that crowding), and nothing in 14. With O₂ or O₃ as the only co-reactant, all 12 processes of Co, Cu, Ni and W really gave oxides, but it gave the metal in 7. It was off by a mean 122 K (23% of the absolute temperature; +89 K with its sign) in 11 lowest reported temperatures of growth, most of all on the nitrides, against 79 K for guessing their median. In 11 temperatures of decomposition, many only bounds and none on Cu or Ni, it was off by 264 K (51%; +264 K), or 135 K (26%; +84 K) with graphite, against 66 K. Those figures count as 650 °C the 2 that didn't grow below that, and the 7 that didn't decompose (1 with graphite)."], "members": [{"member": "Ni(CH2CHCH2)2", "note": "With shared crowding, 25 K. Any metal from the precursor by itself grows at this compound face's rates, though it would soon cover the face, so such growth may be false. The precursor's carbon has no sink in the model's main runs, so any that stays shuts the face, and limits the growth by assumption. A lack of deposition by the precursor alone, or a window's upper end, is therefore no sign that it's stable. In the other limit, if its carbon can also become graphite with no barrier, which may be too easy, the precursor alone first goes on depositing at 575 °C in rev-vdW-DF2. Only bare C atoms and chains become graphite, so any other fragments can jam the face, and delay that by over 100 K. Near or below the simulated amounts of C*, DFT's layers rebuild the face or react, so their saturation is unsure, and a real face may go on reacting.", "rev-vdW-DF2": 0.0, "r²SCAN+rVV10": 25.0, "optB88-vdW": 0.0, "RPBE": 0.0}, {"member": "Ni(CH2CHCH2)Cp", "note": "With shared crowding, 25 K. Any metal from the precursor by itself grows at this compound face's rates, though it would soon cover the face, so such growth may be false. As the precursor lands, a ligand already lets go of much of its hold on the metal, so its binding includes that, and its first barriers aren't those of the whole molecule. Whether a search finds such a form is partly chance, and can make similar precursors' binding differ by over 2 eV. The precursor's carbon has no sink in the model's main runs, so any that stays shuts the face, and limits the growth by assumption. A lack of deposition by the precursor alone, or a window's upper end, is therefore no sign that it's stable. In the other limit, if its carbon can also become graphite with no barrier, which may be too easy, the precursor alone first goes on depositing at 450 °C in rev-vdW-DF2. Only bare C atoms and chains become graphite, so any other fragments can jam the face, and delay that by over 100 K. In rev-vdW-DF2 at 275 to 325 °C a dose converts or removes nearly all of the main solid in the one layer within reach, so with a deeper reach it might go on. Near or below the simulated amounts of C*, DFT's layers rebuild the face or react, so their saturation is unsure, and a real face may go on reacting.", "rev-vdW-DF2": 0.0, "r²SCAN+rVV10": 0.0, "optB88-vdW": 0.0, "RPBE": 0.0}, {"member": "Ni(CO)4", "note": "Any metal from the precursor by itself grows at this compound face's rates, though it would soon cover the face, so such growth may be false. The precursor's carbon has no sink in the model's main runs, so any that stays shuts the face, and limits the growth by assumption. A lack of deposition by the precursor alone, or a window's upper end, is therefore no sign that it's stable. In the other limit, if its carbon can also become graphite with no barrier, which may be too easy, the precursor alone first goes on depositing at 125 °C in rev-vdW-DF2. Only bare C atoms and chains become graphite, so any other fragments can jam the face, and delay that by over 100 K. Near or below the simulated amounts of O*, DFT's layers rebuild the face or react, so their saturation is unsure, and a real face may go on reacting.", "rev-vdW-DF2": 0.0, "r²SCAN+rVV10": 0.0, "optB88-vdW": 0.0, "RPBE": 0.0}, {"member": "Ni(EtCp)2", "note": "The precursor's carbon has no sink in the model's main runs, so any that stays shuts the face, and limits the growth by assumption. A lack of deposition by the precursor alone, or a window's upper end, is therefore no sign that it's stable. In the other limit, if its carbon can also become graphite with no barrier, which may be too easy, the precursor alone first goes on depositing at 400 °C in rev-vdW-DF2. Only bare C atoms and chains become graphite, so any other fragments can jam the face, and delay that by over 100 K. Near or below the simulated amounts of C*, DFT's layers rebuild the face or react, so their saturation is unsure, and a real face may go on reacting.", "rev-vdW-DF2": 0.0, "r²SCAN+rVV10": 0.0, "optB88-vdW": 0.0, "RPBE": 0.0}, {"member": "Ni(Me-amd)2", "note": "Any metal from the precursor by itself grows at this compound face's rates, though it would soon cover the face, so such growth may be false. As the precursor lands, a ligand already lets go of much of its hold on the metal, so its binding includes that, and its first barriers aren't those of the whole molecule. Whether a search finds such a form is partly chance, and can make similar precursors' binding differ by over 2 eV. The precursor's carbon has no sink in the model's main runs, so any that stays shuts the face, and limits the growth by assumption. A lack of deposition by the precursor alone, or a window's upper end, is therefore no sign that it's stable. In the other limit, if its carbon can also become graphite with no barrier, which may be too easy, the precursor alone first goes on depositing at 50 °C in rev-vdW-DF2. Only bare C atoms and chains become graphite, so any other fragments can jam the face, and delay that by over 100 K. At 225 °C in RPBE the cycles don't settle, but swing, and their mean is given. Such swings need the model's uniform layer, and may not be real. In rev-vdW-DF2 at 250 to 350 °C a dose converts or removes nearly all of the main solid in the one layer within reach, so with a deeper reach it might go on. Near or below the simulated amounts of C*, DFT's layers rebuild the face or react, so their saturation is unsure, and a real face may go on reacting.", "rev-vdW-DF2": 0.0, "r²SCAN+rVV10": 0.0, "optB88-vdW": 0.0, "RPBE": 0.0}, {"member": "Ni(acac)2", "note": "As the precursor lands, a ligand already lets go of much of its hold on the metal, so its binding includes that, and its first barriers aren't those of the whole molecule. Whether a search finds such a form is partly chance, and can make similar precursors' binding differ by over 2 eV. The precursor's carbon has no sink in the model's main runs, so any that stays shuts the face, and limits the growth by assumption. A lack of deposition by the precursor alone, or a window's upper end, is therefore no sign that it's stable. In the other limit, if its carbon can also become graphite with no barrier, which may be too easy, the precursor alone still stops up to 650 °C in rev-vdW-DF2. Other residues, or fragments that don't reach bare C, can still shut the face, so that is no sign of stability either. Near or below the simulated amounts of O*, DFT's layers rebuild the face or react, so their saturation is unsure, and a real face may go on reacting.", "rev-vdW-DF2": 0.0, "r²SCAN+rVV10": 0.0, "optB88-vdW": 0.0, "RPBE": 0.0}, {"member": "Ni(dmap)2", "note": "Any metal from the precursor by itself grows at this compound face's rates, though it would soon cover the face, so such growth may be false. As the precursor lands, a ligand already lets go of much of its hold on the metal, so its binding includes that, and its first barriers aren't those of the whole molecule. Whether a search finds such a form is partly chance, and can make similar precursors' binding differ by over 2 eV. The precursor's carbon has no sink in the model's main runs, so any that stays shuts the face, and limits the growth by assumption. A lack of deposition by the precursor alone, or a window's upper end, is therefore no sign that it's stable. In the other limit, if its carbon can also become graphite with no barrier, which may be too easy, the precursor alone first goes on depositing at 50 °C in rev-vdW-DF2. Only bare C atoms and chains become graphite, so any other fragments can jam the face, and delay that by over 100 K. At 100 °C in r²SCAN+rVV10 the cycles don't settle, but swing, and their mean is given. Such swings need the model's uniform layer, and may not be real. In rev-vdW-DF2 at 50 and 225 to 250 °C a dose converts or removes nearly all of the main solid in the one layer within reach, so with a deeper reach it might go on. Near or below the simulated amounts of O*, DFT's layers rebuild the face or react, so their saturation is unsure, and a real face may go on reacting.", "rev-vdW-DF2": 0.0, "r²SCAN+rVV10": 0.0, "optB88-vdW": 0.0, "RPBE": 0.0}, {"member": "Ni(iPr-amd)2", "note": "The precursor's carbon has no sink in the model's main runs, so any that stays shuts the face, and limits the growth by assumption. A lack of deposition by the precursor alone, or a window's upper end, is therefore no sign that it's stable. In the other limit, if its carbon can also become graphite with no barrier, which may be too easy, the precursor alone still stops up to 650 °C in rev-vdW-DF2. Other residues, or fragments that don't reach bare C, can still shut the face, so that is no sign of stability either. In rev-vdW-DF2, optB88-vdW and RPBE the equations couldn't be integrated at some temperatures up to 400 °C, which count as giving no growth.", "rev-vdW-DF2": 0.0, "r²SCAN+rVV10": 0.0, "optB88-vdW": 0.0, "RPBE": 0.0}, {"member": "Ni(iPr-dad)2", "note": "The precursor's carbon has no sink in the model's main runs, so any that stays shuts the face, and limits the growth by assumption. A lack of deposition by the precursor alone, or a window's upper end, is therefore no sign that it's stable. In the other limit, if its carbon can also become graphite with no barrier, which may be too easy, the precursor alone still stops up to 650 °C in rev-vdW-DF2. Other residues, or fragments that don't reach bare C, can still shut the face, so that is no sign of stability either. In rev-vdW-DF2 and optB88-vdW the equations couldn't be integrated at some temperatures up to 400 °C, which count as giving no growth.", "rev-vdW-DF2": 0.0, "r²SCAN+rVV10": 0.0, "optB88-vdW": 0.0, "RPBE": 0.0}, {"member": "Ni(tmeda)Cl2", "note": "Any metal from the precursor by itself grows at this compound face's rates, though it would soon cover the face, so such growth may be false. As the precursor lands, a ligand already lets go of much of its hold on the metal, so its binding includes that, and its first barriers aren't those of the whole molecule. Whether a search finds such a form is partly chance, and can make similar precursors' binding differ by over 2 eV. The precursor's carbon has no sink in the model's main runs, so any that stays shuts the face, and limits the growth by assumption. A lack of deposition by the precursor alone, or a window's upper end, is therefore no sign that it's stable. In the other limit, if its carbon can also become graphite with no barrier, which may be too easy, the precursor alone first goes on depositing at 350 °C in rev-vdW-DF2. Only bare C atoms and chains become graphite, so any other fragments can jam the face, and delay that by over 100 K. Each functional takes free Ni(tmeda)Cl2 at its own lowest spin, with 0 unpaired electrons in rev-vdW-DF2, but 2 in r²SCAN+rVV10 and 2 in RPBE. On the face they all began from rev-vdW-DF2's spin, so one that favours another may bind it too weakly, by up to several tenths of an eV. Near or below the simulated amounts of C*, DFT's layers rebuild the face or react, so their saturation is unsure, and a real face may go on reacting.", "rev-vdW-DF2": 0.0, "r²SCAN+rVV10": 0.0, "optB88-vdW": 0.0, "RPBE": 0.0}, {"member": "NiCl2", "note": "For this halide the functionals may err downhill. rev-vdW-DF2's enthalpy of NiCl2(g) → Ni(s) + Cl2(g) at 25 °C is 0.29 eV, 63% under CCSD(T)'s 0.78 (which uses the metal's measured sublimation), and optB88-vdW's is near it. So their growth, above all by the precursor alone, may be false or begin too cold. Any metal from the precursor by itself grows at this compound face's rates, though it would soon cover the face, so such growth may be false. In rev-vdW-DF2 NiCl2's dose is over 10,000 times its vapour pressure at 50 to 275 °C, so it would probably just condense there. The model doesn't let it, so any growth there may be false. In rev-vdW-DF2 at 75 to 400 °C a dose converts or removes nearly all of the main solid in the one layer within reach, so with a deeper reach it might go on. Near or below the simulated amounts of C*, DFT's layers rebuild the face or react, so their saturation is unsure, and a real face may go on reacting.", "rev-vdW-DF2": 0.0, "r²SCAN+rVV10": 0.0, "optB88-vdW": 0.0, "RPBE": 0.0}, {"member": "NiCp(NO)", "note": "Any metal from the precursor by itself grows at this compound face's rates, though it would soon cover the face, so such growth may be false. As the precursor lands, a ligand already lets go of much of its hold on the metal, so its binding includes that, and its first barriers aren't those of the whole molecule. Whether a search finds such a form is partly chance, and can make similar precursors' binding differ by over 2 eV. The precursor's carbon has no sink in the model's main runs, so any that stays shuts the face, and limits the growth by assumption. A lack of deposition by the precursor alone, or a window's upper end, is therefore no sign that it's stable. In the other limit, if its carbon can also become graphite with no barrier, which may be too easy, the precursor alone still stops up to 650 °C in rev-vdW-DF2. Other residues, or fragments that don't reach bare C, can still shut the face, so that is no sign of stability either. Near or below the simulated amounts of O*, DFT's layers rebuild the face or react, so their saturation is unsure, and a real face may go on reacting.", "rev-vdW-DF2": 0.0, "r²SCAN+rVV10": 0.0, "optB88-vdW": 0.0, "RPBE": 0.0}], "agreement": {"margin": 25.0, "all methods but RPBE": {"on_each_member's_sign": {"agree": 0, "disagree": 0, "too_close_to_tell": 12}, "on_each_pair's_order": {"agree": 0, "disagree": 0, "too_close_to_tell": 66}}, "all methods": {"on_each_member's_sign": {"agree": 0, "disagree": 0, "too_close_to_tell": 12}, "on_each_pair's_order": {"agree": 0, "disagree": 0, "too_close_to_tell": 66}}, "r²SCAN+rVV10 against rev-vdW-DF2": {"on_each_member's_sign": {"agree": 0, "disagree": 0, "too_close_to_tell": 12}, "on_each_pair's_order": {"agree": 0, "disagree": 0, "too_close_to_tell": 66}, "mean_difference": 2.08, "mean_absolute_difference_as_percent_of_the_mean_size": null, "mean_absolute_difference_in_changes_between_members_as_percent_of_their_mean_size": null}, "optB88-vdW against rev-vdW-DF2": {"on_each_member's_sign": {"agree": 0, "disagree": 0, "too_close_to_tell": 12}, "on_each_pair's_order": {"agree": 0, "disagree": 0, "too_close_to_tell": 66}, "mean_difference": 0.0, "mean_absolute_difference_as_percent_of_the_mean_size": null, "mean_absolute_difference_in_changes_between_members_as_percent_of_their_mean_size": null}, "RPBE against rev-vdW-DF2": {"on_each_member's_sign": {"agree": 0, "disagree": 0, "too_close_to_tell": 12}, "on_each_pair's_order": {"agree": 0, "disagree": 0, "too_close_to_tell": 66}, "mean_difference": 0.0, "mean_absolute_difference_as_percent_of_the_mean_size": null, "mean_absolute_difference_in_changes_between_members_as_percent_of_their_mean_size": null}}}]}